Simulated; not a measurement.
{"formula": "ZnAl2B28", "space_group": "P1", "property": "Seebeck coefficient against doping and temperature", "of": {"carriers": "electrons"}, "method": {"name": "Boltzmann equation at a constant relaxation time, on HSE06's bands with spin–orbit coupling, as our own script fitted them to its levels and r²SCAN's", "program": "The DFT code and BoltzTraP2 26.3.1", "known_error": "In our tests on 16 doped crystals with gaps under 1 eV in r²SCAN, it missed 66 measured coefficients by 20 μV/K in the median, and nine in ten by under 70. Our checks add no k-points between the lines that a note describes, so a value can occasionally be off by several times what they show, above all where many bands cross near an edge, as in a supercell."}, "notes": ["But for a few atoms, the crystal's cell is nearly 2 copies of a smaller one. The smaller cell's bands and phonon branches are folded into this one's zone, so a gap may be direct, or a state or mode lie at Γ, only by that folding.", "Each mass is that of one parabolic band with as many electrons and the same conductivity or Seebeck coefficient.", "The values without an axis are for grains of all orientations side by side. In so low a symmetry the axes are the conductivity's principal ones, which are found anew at each doping and temperature.", "While one sign of carrier conducts, the coefficient depends on how the relaxation time changes with energy, and not on its length. The second set of values has scattering in proportion to the density of states, which in doped crystals missed measurements by more, nearly always falling short, and sometimes had the wrong sign.", "The highest power factor is sought among the dopings of 10¹⁷ to 10²¹ per cm³ that give the coefficient the carriers' own sign, and leave the Fermi level within 0.5 eV of the gap.", "Doping only moves the Fermi level in the static crystal's bands, which is crude at 10²¹ per cm³. Phonon drag and polarons are left out, and whether the crystal can be so doped or so heated isn't calculated."], "caution": "Some of these results are doubtful; see the notes after them.", "values": {"net_doping_per_cm3": [1e+18, 1e+19, 1e+20, 1e+21], "seebeck_coefficient_microvolt_per_K": {"300 K": [-542, -345, -161, -37], "600 K": [-628, -430, -237, -64], "900 K": [-654, -470, -274, -82]}, "seebeck_coefficient_with_scattering_by_density_of_states_microvolt_per_K": {"300 K": [-486, -290, -115, -29], "600 K": [-579, -382, -192, -45], "900 K": [-620, -431, -237, -62]}, "seebeck_coefficient_by_axis_microvolt_per_K": {"best conducting": {"300 K": [-546, -349, -164, -34], "600 K": [-628, -430, -235, -64], "900 K": [-654, -469, -272, -83]}, "second": {"300 K": [-539, -343, -160, -38], "600 K": [-627, -429, -236, -63], "900 K": [-657, -469, -272, -78]}, "third": {"300 K": [-532, -336, -159, -40], "600 K": [-633, -436, -243, -68], "900 K": [-651, -478, -281, -89]}}, "conductivity_over_relaxation_time_1e18_per_ohm_m_s": {"300 K": [0.031, 0.31, 2.9, 20], "600 K": [0.026, 0.26, 2.5, 18], "900 K": [0.022, 0.22, 2.1, 16]}, "conductivity_over_relaxation_time_by_axis_1e18_per_ohm_m_s": {"best conducting": {"300 K": [0.046, 0.45, 4.3, 29], "600 K": [0.038, 0.38, 3.7, 26], "900 K": [0.033, 0.32, 3.1, 24]}, "second": {"300 K": [0.035, 0.35, 3.2, 23], "600 K": [0.029, 0.28, 2.7, 21], "900 K": [0.024, 0.24, 2.3, 18]}, "third": {"300 K": [0.014, 0.13, 1.2, 8.5], "600 K": [0.011, 0.11, 1.1, 8.0], "900 K": [0.0099, 0.097, 0.94, 7.3]}}, "undoped_seebeck_coefficient_microvolt_per_K": {"600 K": -116, "900 K": -94}, "undoped_seebeck_coefficient_with_scattering_by_density_of_states_microvolt_per_K": {"600 K": -347, "900 K": -267}, "undoped_seebeck_coefficient_by_axis_microvolt_per_K": {"best conducting": {"600 K": -90, "900 K": -79}, "second": {"600 K": -251, "900 K": -215}, "third": {"600 K": 66, "900 K": 76}}, "undoped_conductivity_over_relaxation_time_1e18_per_ohm_m_s": {"600 K": 4e-05, "900 K": 0.0039}, "undoped_conductivity_over_relaxation_time_by_axis_1e18_per_ohm_m_s": {"best conducting": {"600 K": 6e-05, "900 K": 0.0057}, "second": {"600 K": 4e-05, "900 K": 0.0038}, "third": {"600 K": 2.1e-05, "900 K": 0.0022}}, "undoped_carriers_of_each_sign_per_cm3": {"600 K": 860000000000000.0, "900 K": 1e+17}, "fermi_level_above_the_conduction_band_bottom_eV": {"300 K": [-0.1, -0.04, 0.04, 0.21], "600 K": [-0.26, -0.14, -0.01, 0.2], "900 K": [-0.44, -0.26, -0.07, 0.18]}, "conductivity_mass_in_electron_masses": {"300 K": [0.9, 0.9, 0.96, 1.4], "600 K": [1.1, 1.1, 1.1, 1.5], "900 K": [1.3, 1.3, 1.3, 1.7]}, "seebeck_mass_in_electron_masses": {"300 K": [1.5, 1.5, 1.5, 1.2], "600 K": [1.4, 1.4, 1.4, 1.1], "900 K": [1.3, 1.3, 1.3, 0.96]}, "highest_power_factor_over_relaxation_time_1e10_W_per_m_K2_s": {"300 K": 7.6, "600 K": 16, "900 K": 20}, "doping_at_that_power_factor_per_cm3": {"300 K": 1e+20, "600 K": 2e+20, "900 K": 3e+20}, "seebeck_coefficient_at_that_power_factor_microvolt_per_K": {"300 K": -148, "600 K": -167, "900 K": -180}, "gap_of_these_bands_eV": 1.27}, "structure": {"cell": {"a": 7.149, "b": 7.157, "c": 10.94, "alpha": 102.21, "beta": 101.45, "gamma": 111.52}, "sites": [["Zn", "1a", -0.0017, -0.0049, -0.0004], ["Zn", "1a", 0.221, 0.5614, 0.3164], ["Al", "1a", 0.5534, 0.2108, 0.6353], ["Al", "1a", 0.5727, 0.4926, 0.9044], ["Al", "1a", 0.6101, 0.792, 0.1664], ["Al", "1a", 0.9356, 0.5506, 0.5933], ["B", "1a", 0.1855, 0.2798, 0.4456], ["B", "1a", 0.1862, 0.1252, 0.289], ["B", "1a", 0.1877, 0.7792, 0.9471], ["B", "1a", 0.1876, 0.6219, 0.7904], ["B", "1a", 0.2078, 0.1363, 0.5639], ["B", "1a", 0.2097, 0.383, 0.8153], ["B", "1a", 0.2108, 0.6326, 0.0647], ["B", "1a", 0.2161, 0.8916, 0.3153], ["B", "1a", 0.2249, 0.394, 0.9831], ["B", "1a", 0.2311, 0.9004, 0.4836], ["B", "1a", 0.3475, 0.14, 0.4394], ["B", "1a", 0.3441, 0.6355, 0.9437], ["B", "1a", 0.3553, 0.2991, 0.7248], ["B", "1a", 0.3578, 0.0451, 0.0406], ["B", "1a", 0.356, 0.6994, 0.6933], ["B", "1a", 0.3554, 0.7989, 0.2247], ["B", "1a", 0.3586, 0.2029, 0.1978], ["B", "1a", 0.3588, 0.5456, 0.5398], ["B", "1a", 0.393, 0.3113, 0.0667], ["B", "1a", 0.3991, 0.8162, 0.5673], ["B", "1a", 0.495, 0.0405, 0.1959], ["B", "1a", 0.499, 0.5384, 0.6934], ["B", "1a", 0.549, 0.2133, 0.9846], ["B", "1a", 0.5559, 0.6982, 0.3258], ["B", "1a", 0.552, 0.4642, 0.2344], ["B", "1a", 0.5529, 0.9631, 0.7365], ["B", "1a", 0.5551, 0.1981, 0.8238], ["B", "1a", 0.5577, 0.7201, 0.4864], ["B", "1a", 0.6171, 0.5483, 0.5658], ["B", "1a", 0.6192, 0.0471, 0.0656], ["B", "1a", 0.6185, 0.7934, 0.8147], ["B", "1a", 0.6225, 0.2942, 0.3152], ["B", "1a", 0.6236, 0.3122, 0.4754], ["B", "1a", 0.6195, 0.8115, 0.9761], ["B", "1a", 0.6756, 0.4692, 0.1083], ["B", "1a", 0.6812, 0.9744, 0.6068], ["B", "1a", 0.7767, 0.1959, 0.2339], ["B", "1a", 0.7803, 0.7021, 0.7341], ["B", "1a", 0.8166, 0.2142, 0.5729], ["B", "1a", 0.8137, 0.3061, 0.1024], ["B", "1a", 0.8159, 0.4635, 0.2597], ["B", "1a", 0.8145, 0.967, 0.7623], ["B", "1a", 0.8162, 0.8123, 0.6056], ["B", "1a", 0.82, 0.715, 0.0749], ["B", "1a", 0.8269, 0.3747, 0.8569], ["B", "1a", 0.8264, 0.874, 0.362], ["B", "1a", 0.9442, 0.1133, 0.3181], ["B", "1a", 0.9497, 0.6162, 0.8177], ["B", "1a", 0.9583, 0.1241, 0.4848], ["B", "1a", 0.9628, 0.6223, 0.9848], ["B", "1a", 0.962, 0.3723, 0.7379], ["B", "1a", 0.9657, 0.8775, 0.239], ["B", "1a", 0.9837, 0.3853, 0.0102], ["B", "1a", 0.9854, 0.2295, 0.8558], ["B", "1a", 0.9883, 0.7316, 0.3535], ["B", "1a", 0.9905, 0.8848, 0.5109]], "relaxed_in": "r²SCAN", "starting_structure": "a guess, made by putting other elements into another crystal's structure, and relaxing or resizing it with learned potentials"}, "ground_state": {"method": "r²SCAN", "program": "dft", "energy_above_hull_meV_per_atom": 0, "magnetic_order": "none"}, "notes_on_the_results": {"notes": ["The bands are r²SCAN's, corrected by a fit to HSE06's own levels at 36 k-points. Near the edges the fit misses a point that is left out of it by about 4 meV, on average.", "The bands have a gap of 1.27 eV, against a gap of 0.83 eV in r²SCAN with spin–orbit coupling.", "Within 0.3 eV of their bottom, the conduction bands have minima at a point near k = (−0.03, 0.32, 0.33) (2 valleys). Here k is in the reciprocal axes of the conventional cell. Valleys with a barrier of under 15 meV between them count as one. Where two bands cross, the interpolation can make the crossing look like a valley.", "The sums count the calculated bands' states within 1.2 eV of the band edges, with BoltzTraP2's limit on the Fermi function's argument (fd._FD_XMAX) set to 60. For the second set, our script finds the mean squared velocity at each energy in bins of 0.005 meV, on up to eight randomly shifted k-meshes.", "BoltzTraP2 interpolated the bands from 2,276 k-points that symmetry leaves distinct, and misses further points near the edges by about 1 meV. The crystal's lattice planes lie up to 10.2 Å apart, so each k-point near a band edge was put on a line of 16 across the zone, at right angles to those planes. As a check, the sums were repeated with lines of half as many, and with a Fourier series that is smoother from one line to the next, each time with other random shifts. That changes the given tables of Seebeck coefficients and conductivities by 2% or less, with a coefficient's size taken as at least 86 μV/K and at most 500.", "The undoped crystal's own electrons and holes change the coefficient by 10 μV/K or more up to 10¹⁸ per cm³ at 900 K, and the second set's often at heavier doping and lower temperature too. Those values hang on the gap, and on giving electrons and holes the same relaxation time.", "The undoped values hang on the gap, and the coefficient above all on the assumption that electrons and holes have the same relaxation time. At 600 K they hold only for a perfect crystal, since a real one's defects can outnumber so few carriers. At 300 K so few carriers cross the gap that they aren't given.", "The remaining notes are on the crystal's structure and ground state.", "At its size, the gap in r²SCAN is typically 20 to 40% too narrow, by our tests, and can be under half the real one."]}, "run_times": {"this_property": ["r²SCAN+SOC single point with band energies, 9 runs (62 atoms, 48 k-points): from 97 s (bands at 9 k-points) to 5.9 min (bands at 77 k-points) on 16 vCPUs (Intel Xeon), summing to 27 min.", "Gaussian-process model of a hybrid's correction to the bands, 3 runs: 3 to 4 s each on 4 vCPUs (AMD EPYC), summing to 10 s.", "HSE06+SOC single point with band energies, 4 runs (62 atoms, 8 k-points, light settings): from 3.0 min to 4.8 min (both of those: bands at 9 k-points) on 32 vCPUs, summing to 16 min.", "r²SCAN+SOC single point with band energies, 25 runs (62 atoms, 48 k-points): from 3.5 min to 36 min (both of those: bands at 75 k-points) on 16 vCPUs (Intel Xeon), summing to 3.2 h.", "BoltzTraP2, band interpolation and Boltzmann transport, 3 runs (62 atoms, 22 bands): from 20 s (1,140 irreducible k-points) to 45 s (2,276 irreducible k-points) on 4 vCPUs, summing to 1.8 min.", "BoltzTraP2, band interpolation and search for valleys (62 atoms, 22 bands, 408 irreducible k-points): 3 s on 4 vCPUs (Intel Xeon).", "Together these used 67 vCPU-hours."]}}